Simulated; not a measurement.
{"series": "Pairs of Ge on a site of Y with a defect on a site of Y in bixbyite Y2O3, at the charge +2", "what_changes": "the partner", "about": "These values are gathered from the members' own records, and the series may have further members that aren't given here. A pair of members is compared in the methods that have both. The methods disagree on it if two put it in opposite orders, each by more than any stated margin, and it's otherwise too close to tell if one is within that margin. Signs are counted likewise. A percentage is null where the mean size is within the margin. Agreement between methods doesn't show that they're right.", "quantities": [{"quantity": "the relaxation volume with the Fermi level tied to the conduction band's edge, in Å³", "methods_and_checks": ["Plane-wave PAW DFT, from supercells' stresses, with each method on its own lattice. Against measurements, and as a share of their mean size, HSE06 missed the volumes of 12 dopants in Si, Ge, GaAs and diamond by 20% on average, the pressure shifts of 16 levels in Si, Ge, GaAs and InP by 19%, and the traceless dipoles of 6 defects in Si and diamond by 26%, with every clear sign right. Most of those levels' shifts are largely the band's own. No other host was checked, and so no oxide or nitride."], "members": [{"member": "Ca on a site of Y", "HSE06": 7.2, "DD-r²SCAN": 6.3, "r²SCAN": 5.0}, {"member": "Ge on a site of Y", "HSE06": -10.5, "DD-r²SCAN": -11.8, "r²SCAN": -11.7}, {"member": "Si on a site of Y", "HSE06": -13.1, "DD-r²SCAN": -14.3, "r²SCAN": -14.4}], "agreement": {"margin": 0.7, "all methods": {"on_each_member's_sign": {"agree": 3, "disagree": 0}, "on_each_pair's_order": {"agree": 3, "disagree": 0}}, "DD-r²SCAN against HSE06": {"on_each_member's_sign": {"agree": 3, "disagree": 0}, "on_each_pair's_order": {"agree": 3, "disagree": 0}, "mean_difference": -1.13, "mean_absolute_difference_as_percent_of_the_mean_size": 11.0, "mean_absolute_difference_in_changes_between_members_as_percent_of_their_mean_size": 2.0}, "r²SCAN against HSE06": {"on_each_member's_sign": {"agree": 3, "disagree": 0}, "on_each_pair's_order": {"agree": 3, "disagree": 0}, "mean_difference": -1.57, "mean_absolute_difference_as_percent_of_the_mean_size": 15.3, "mean_absolute_difference_in_changes_between_members_as_percent_of_their_mean_size": 4.9}}}]}